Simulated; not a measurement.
{"formula": "ZnAt2O6", "space_group": "P2_1", "property": "Bader charges", "method": {"name": "r²SCAN, with Bader's analysis of the density", "program": "our DFT code", "known_error": "In our tests on over 100 crystals, our DFT code's and VASP's mean charges of an element differed by 0.01 e in the median, and by about 0.3 e at most, in perchlorates, where our DFT code's match a calculation with all the electrons."}, "notes": ["Sites are numbered by element in the order of the structure's list, and are given only where an element's atoms differ by 0.05 e or more.", "A Bader charge is not an oxidation state: in a salt it's usually smaller, and in an alloy it also counts how the atoms share the space.", "Our own script averages the atoms' charges, and gives any maximum of the density on a bond between two like atoms of a non-metal or metalloid to those atoms.", "The values leave out spin–orbit coupling.", "The remaining notes are on the crystal's structure and ground state.", "Nearly all the compounds of At from which the hull is built are copies of like elements' compounds, so a missing competing phase is likelier than usual.", "Spin–orbit coupling, left out unless a result names it, is strong in At. In our r²SCAN tests it raised four astatides' formation energies by 0.2 eV per At atom, lowered KAtF₄'s by as much, and narrowed the astatides' gaps by up to 0.9 eV.", "The gap in r²SCAN is typically 20 to 30% too narrow, by our tests.", "With spin–orbit coupling a gap in r²SCAN is usually too narrow, so it needn't be nearer the real one than the gap without."], "structure": {"cell": {"a": 5.508, "b": 4.948, "c": 9.347, "beta": 90.72}, "sites": [["Zn", "2a", 0.2319, 0, 0.2455], ["At", "2a", 0.2627, 0.4777, 0.5648], ["At", "2a", 0.266, 0.9675, 0.8987], ["O", "2a", 0.0292, 0.7648, 0.3875], ["O", "2a", 0.0985, 0.7262, 0.7595], ["O", "2a", 0.1245, 0.7976, 0.0678], ["O", "2a", 0.3671, 0.2237, 0.4122], ["O", "2a", 0.4376, 0.2448, 0.0924], ["O", "2a", 0.4586, 0.2743, 0.7076]], "relaxed_in": "r²SCAN", "starting_structure": "a guess, made by putting other elements into another crystal's structure, with its cell estimated from like compounds, by learned potentials and a fit to DFT's volumes"}, "values": {"mean_charges_e": {"Zn": 1.43, "At": 2.77, "O": -1.16}, "charges_of_unlike_sites_e": {"O1": -1.17, "O2": -1.17, "O3": -1.14, "O4": -1.19, "O5": -1.14, "O6": -1.16}, "mean_basin_volumes_Å3": {"Zn": 8.8, "At": 16.1, "O": 14.4}}, "ground_state": {"method": "r²SCAN", "program": "our DFT code", "energy_above_hull_meV_per_atom": 0, "magnetic_order": "none"}, "run_times": {"this_property": ["Our DFT code, r²SCAN single point with Bader charges (18 atoms, 150 k-points): 40 s on 16 vCPUs (Intel Xeon)."]}}